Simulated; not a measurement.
{"formula": "Fr2NaInCl6", "space_group": "Fm-3m", "property": "Bader charges", "method": {"name": "r²SCAN+rVV10, with Bader's analysis of the density", "program": "our DFT code", "known_error": "In our tests on over 100 crystals, our DFT code's and VASP's mean charges of an element differed by 0.01 e in the median, and by about 0.3 e at most, in perchlorates, where our DFT code's match a calculation with all the electrons."}, "notes": ["A Bader charge is not an oxidation state: in a salt it's usually smaller, and in an alloy it also counts how the atoms share the space.", "Our own script averages the atoms' charges, and gives any maximum of the density on a bond between two like atoms of a non-metal or metalloid to those atoms.", "The values leave out spin–orbit coupling.", "The remaining notes are on the crystal's structure and ground state.", "Nearly all the compounds of Fr from which the hull is built are copies of like elements' compounds, so a missing competing phase is likelier than usual.", "The gap of a halide in r²SCAN+rVV10 is typically 25 to 35% too narrow, by our tests."], "structure": {"cell": {"a": 10.538}, "sites": [["Fr", "8c", 0.25, 0.25, 0.25], ["Na", "4a", 0, 0, 0], ["In", "4b", 0.5, 0.5, 0.5], ["Cl", "24e", 0.2604, 0, 0]], "relaxed_in": "r²SCAN+rVV10", "starting_structure": "a guess, made by putting other elements into another crystal's structure, with its cell estimated from like compounds, by learned potentials and a fit to DFT's volumes"}, "values": {"mean_charges_e": {"Fr": 0.89, "Na": 0.89, "In": 1.76, "Cl": -0.74}, "mean_basin_volumes_Å3": {"Fr": 40.5, "Na": 8.9, "In": 13.3, "Cl": 31.5}}, "ground_state": {"method": "r²SCAN+rVV10", "program": "our DFT code", "energy_above_hull_meV_per_atom": 0, "magnetic_order": "none"}, "run_times": {"this_property": ["Our DFT code, r²SCAN+rVV10 single point with Bader charges (10 atoms, 5×5×5 k-mesh): 25 s on 4 vCPUs (Intel Xeon)."]}}